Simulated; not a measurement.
{"formula": "CuNiCo4Se8", "space_group": "F-43m", "property": "plasma frequency and Fermi velocity", "method": {"name": "r²SCAN", "program": "The DFT code and BoltzTraP2 26.3.1", "known_error": "In our tests on 28 metals, its plasma frequencies missed the measured ones by 13% in the median and were mostly too high, most of all in the magnets Fe and FeSn, at 1.7 and 2.6 times the measured."}, "notes": ["BoltzTraP2 interpolated the bands from 45 irreducible k-points. The sums over the Fermi surface are at 300 K, without spin–orbit coupling. The plasma frequency is Drude's, unscreened. All electrons are taken to have one mean free path λ, which isn't calculated. Correlations that make electrons heavier are left out."], "structure": {"cell": {"a": 9.893}, "sites": [["Cu", "4a", 0, 0, 0], ["Ni", "4c", 0.25, 0.25, 0.25], ["Co", "16e", 0.6253, 0.6253, 0.6253], ["Se", "16e", 0.3842, 0.3842, 0.3842], ["Se", "16e", 0.8632, 0.8632, 0.8632]], "relaxed_in": "r²SCAN", "starting_structure": "a guess, made by putting other elements into another crystal's structure, and relaxing or resizing it with learned potentials"}, "values": {"plasma_frequency_eV": 2.64, "rms_fermi_velocity_1e5_m_per_s": 2.93, "resistivity_times_mean_free_path_1e-16_ohm_m2": 22.3}, "ground_state": {"method": "r²SCAN", "program": "dft", "energy_above_hull_meV_per_atom": 4, "magnetic_order": "none"}, "notes_on_the_results": {"notes": ["On their own k-mesh, these sums have 0.54 states per eV and atom at the Fermi level."]}, "run_times": {"this_property": ["r²SCAN single point with band energies, 2 runs (14 atoms, 6×6×6 k-mesh): 17 s (bands at 20 k-points) and 33 s (bands at 45 k-points) on 4 vCPUs (AMD EPYC).", "r²SCAN single point with band energies (14 atoms, 6×6×6 k-mesh, bands at 320 k-points): 56 s on 16 vCPUs (AMD EPYC).", "BoltzTraP2, band interpolation and Boltzmann transport, 2 runs (14 atoms): 3 s (5 bands, 20 irreducible k-points) and 3 s (6 bands, 45 irreducible k-points) on 4 vCPUs (AMD EPYC).", "Together these used 19 vCPU-minutes."]}}